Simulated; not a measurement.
{"series": "Single impacts of Ar on bare Si(100), with buckled dimers (p(2×2)), after adding 13.5 F per nm², along the normal, aimed at a point 0.1 Å from the middle of the widest gap between the top atoms", "what_changes": "the impact's energy", "about": "These values are gathered from the members' own records, and the series may have further members that aren't given here. A pair of members is compared in the methods that have both. The methods disagree on it if two put it in opposite orders, each by more than any stated margin, and it's otherwise too close to tell if one is within that margin. Signs are counted likewise. A percentage is null where the mean size is within the margin. Agreement between methods doesn't show that they're right.", "quantities": [{"quantity": "the share of its energy that the projectile takes away, in %", "methods_and_checks": ["Each value is from one trajectory of a neutral atom into a slab at rest, by Born–Oppenheimer dynamics in VASP in the functional that is named. It hasn't been checked against measurements. The periodic cells are small, which can change what leaves and the damage. Such cells were tested against much larger ones with Ar, on a learned potential. Where either cell lost an atom off its top, both lost as many in about 70%. The counts of broken bonds differed by 28% of their mean. Bonds are judged by distance."], "members": [{"member": "15 eV", "note": "In r²SCAN: The Ar is reflected, and keeps 2.18 eV (14.6% of its energy). Nothing else leaves within 356 fs. No bond is left broken or new.", "r²SCAN": 14.6}, {"member": "25 eV", "note": "In r²SCAN: The Ar is reflected, and keeps 0.52 eV (2.1% of its energy). Knocked off the top: SiF₂. Once relaxed, atoms of the slab that have moved by over 1 Å: 1 F (it began 0.5 Å beneath the host's top). The furthest move is 2.15 Å. Bonds between its remaining atoms that are broken: none. New ones: 1 Si–F (1.61 Å). Its own record lists a doubt.", "r²SCAN": 2.1}, {"member": "35 eV", "note": "In r²SCAN: The Ar is reflected, and keeps 0.65 eV (1.9% of its energy). Knocked off the top: SiF₂. Once relaxed, atoms of the slab that have moved by over 1 Å: 2 Si and 1 F (the deepest began 6.2 Å beneath the host's top). The furthest move is 4.34 Å. Bonds between its remaining atoms that are broken: 5 Si–Si. New ones: 7 Si–Si and 1 Si–F (1.61 to 2.68 Å). Its own record lists a doubt.", "r²SCAN": 1.9}, {"member": "50 eV", "note": "In r²SCAN: The Ar hasn't left by the end, when it's 4.3 Å beneath the host's top, with 0.0 eV of kinetic energy. Knocked off the top: SiF₂. The impact reaches the slab's back, so the slab wasn't relaxed. Its own record lists a doubt.", "r²SCAN": 0.0}, {"member": "75 eV", "note": "In r²SCAN: The Ar is still trapped at the end, and once relaxed lies 4.1 Å beneath the host's top, 2.86 Å from the nearest Si. Knocked off the top: SiF₂. Once relaxed, atoms of the slab that have moved by over 1 Å: 3 Si and 1 F (the deepest began 4.9 Å beneath the host's top), of which 2 took a like atom's place. The furthest move is 3.24 Å. Bonds between its remaining atoms that are broken: 8 Si–Si. New ones: 6 Si–Si and 1 Si–F (1.60 to 2.37 Å). Its own record lists a doubt.", "r²SCAN": 0.0}]}, {"quantity": "the projectile's greatest depth beneath the host's highest atom, in Å", "methods_and_checks": ["Each value is from one trajectory of a neutral atom into a slab at rest, by Born–Oppenheimer dynamics in VASP in the functional that is named. It hasn't been checked against measurements."], "members": [{"member": "15 eV", "r²SCAN": 1.81}, {"member": "25 eV", "note": "Its own record lists a doubt.", "r²SCAN": 2.81}, {"member": "35 eV", "note": "Its own record lists a doubt.", "r²SCAN": 3.54}, {"member": "50 eV", "note": "Its own record lists a doubt.", "r²SCAN": 4.65}, {"member": "75 eV", "note": "Its own record lists a doubt.", "r²SCAN": 4.75}]}, {"quantity": "the greatest kinetic energy of any of the slab's atoms, in eV", "methods_and_checks": ["Each value is from one trajectory of a neutral atom into a slab at rest, by Born–Oppenheimer dynamics in VASP in the functional that is named. It hasn't been checked against measurements."], "members": [{"member": "15 eV", "r²SCAN": 2.24}, {"member": "25 eV", "note": "Its own record lists a doubt.", "r²SCAN": 6.65}, {"member": "35 eV", "note": "Its own record lists a doubt.", "r²SCAN": 15.58}, {"member": "50 eV", "note": "Its own record lists a doubt.", "r²SCAN": 28.55}, {"member": "75 eV", "note": "Its own record lists a doubt.", "r²SCAN": 46.25}]}, {"quantity": "the potential energy at the step with the greatest force on the projectile, in eV", "methods_and_checks": ["Single points in VASP on structures from one r²SCAN trajectory for each member, counted from the slab at rest and the projectile far away. All the methods share those structures, and what an impact leaves is partly chance, so their agreement doesn't make a jump between members a trend. No such energy has been checked against a measurement."], "members": [{"member": "15 eV", "r²SCAN": 10.0, "r²SCAN+rVV10": 9.79, "PBEsol": 8.88, "RPBE": 10.17}, {"member": "25 eV", "note": "Its own record lists a doubt.", "r²SCAN": 14.5, "r²SCAN+rVV10": 14.3, "PBEsol": 13.22, "RPBE": 14.65}, {"member": "35 eV", "note": "Its own record lists a doubt.", "r²SCAN": 18.2, "r²SCAN+rVV10": 18.0, "PBEsol": 16.95, "RPBE": 18.45}, {"member": "50 eV", "note": "Its own record lists a doubt.", "r²SCAN": 24.05, "r²SCAN+rVV10": 23.85, "PBEsol": 22.81, "RPBE": 24.43}, {"member": "75 eV", "note": "Its own record lists a doubt.", "r²SCAN": 33.19, "r²SCAN+rVV10": 33.0, "PBEsol": 31.95, "RPBE": 33.73, "HSE06": 33.39}], "agreement": {"margin": 0.2, "all methods": {"on_each_member's_sign": {"agree": 5, "disagree": 0}, "on_each_pair's_order": {"agree": 10, "disagree": 0}}, "r²SCAN+rVV10 against r²SCAN": {"on_each_member's_sign": {"agree": 5, "disagree": 0}, "on_each_pair's_order": {"agree": 10, "disagree": 0}, "mean_difference": -0.2, "mean_absolute_difference_as_percent_of_the_mean_size": 1.0, "mean_absolute_difference_in_changes_between_members_as_percent_of_their_mean_size": 0.1}, "PBEsol against r²SCAN": {"on_each_member's_sign": {"agree": 5, "disagree": 0}, "on_each_pair's_order": {"agree": 10, "disagree": 0}, "mean_difference": -1.23, "mean_absolute_difference_as_percent_of_the_mean_size": 6.1, "mean_absolute_difference_in_changes_between_members_as_percent_of_their_mean_size": 0.6}, "RPBE against r²SCAN": {"on_each_member's_sign": {"agree": 5, "disagree": 0}, "on_each_pair's_order": {"agree": 10, "disagree": 0}, "mean_difference": 0.298, "mean_absolute_difference_as_percent_of_the_mean_size": 1.5, "mean_absolute_difference_in_changes_between_members_as_percent_of_their_mean_size": 1.8}}}, {"quantity": "the lasting energy of the relaxed slab and of all that left it, in eV", "methods_and_checks": ["Single points in VASP on structures from one r²SCAN trajectory for each member, counted from the slab at rest and the projectile far away. All the methods share those structures, and what an impact leaves is partly chance, so their agreement doesn't make a jump between members a trend. No such energy has been checked against a measurement. The periodic cells are small, which can change what leaves and the damage. Such cells were tested against much larger ones with Ar, on a learned potential. Where either cell lost an atom off its top, both lost as many in about 70%. The counts of broken bonds differed by 28% of their mean. Bonds are judged by distance."], "members": [{"member": "15 eV", "note": "No bond is left broken or new."}, {"member": "25 eV", "note": "One k-point couples the damage to its periodic images, so each method's value includes +0.01 eV, by which a shifted 2×2 mesh changes r²SCAN's on the same structures. Its own record lists a doubt.", "r²SCAN": 2.17, "r²SCAN+rVV10": 2.46, "PBEsol": 1.93, "RPBE": 1.16}, {"member": "35 eV", "note": "One k-point couples the damage to its periodic images, so each method's value includes +0.28 eV, by which a shifted 2×2 mesh changes r²SCAN's on the same structures. Its own record lists a doubt.", "r²SCAN": 8.66, "r²SCAN+rVV10": 8.88, "PBEsol": 7.33, "RPBE": 7.15}, {"member": "50 eV", "note": "The impact reaches the slab's back, so the slab wasn't relaxed. Its own record lists a doubt."}, {"member": "75 eV", "note": "One k-point couples the damage to its periodic images, so each method's value includes +0.33 eV, by which a shifted 2×2 mesh changes r²SCAN's on the same structures. Its own record lists a doubt.", "r²SCAN": 10.76, "r²SCAN+rVV10": 10.91, "PBEsol": 9.73, "RPBE": 9.68}], "agreement": {"margin": 0.3, "all methods": {"on_each_member's_sign": {"agree": 3, "disagree": 0}, "on_each_pair's_order": {"agree": 3, "disagree": 0}}, "r²SCAN+rVV10 against r²SCAN": {"on_each_member's_sign": {"agree": 3, "disagree": 0}, "on_each_pair's_order": {"agree": 3, "disagree": 0}, "mean_difference": 0.22, "mean_absolute_difference_as_percent_of_the_mean_size": 3.1, "mean_absolute_difference_in_changes_between_members_as_percent_of_their_mean_size": 1.6}, "PBEsol against r²SCAN": {"on_each_member's_sign": {"agree": 3, "disagree": 0}, "on_each_pair's_order": {"agree": 3, "disagree": 0}, "mean_difference": -0.867, "mean_absolute_difference_as_percent_of_the_mean_size": 12.0, "mean_absolute_difference_in_changes_between_members_as_percent_of_their_mean_size": 12.7}, "RPBE against r²SCAN": {"on_each_member's_sign": {"agree": 3, "disagree": 0}, "on_each_pair's_order": {"agree": 3, "disagree": 0}, "mean_difference": -1.2, "mean_absolute_difference_as_percent_of_the_mean_size": 16.7, "mean_absolute_difference_in_changes_between_members_as_percent_of_their_mean_size": 5.8}}}]}